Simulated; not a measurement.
{"film": "amorphous Ga–Zn oxide (Ga:Zn = 1:2)", "defect": "an added N₂ molecule", "series": "N₂ molecules in amorphous Ga–Zn oxide (Ga:Zn = 1:2), from site to site", "method": "Plane-wave PAW DFT in our DFT code, at the one k-point (¼, ¼, ¼) and at the film's own fixed lattice. r²SCAN found the structures, with the middle of a smooth cutoff at 330 eV in the searches and then at 540 eV. HSE06, DD-PBE0 and HISS are single points at those structures, at 510 eV. DD-PBE0 has 1/ε∞ = 0.302 of exact exchange, by the film's calculated ε∞, and HISS is a double range-separated hybrid. An even number of electrons was relaxed without spin, and then tested for a lower magnetic state in r²SCAN, but not in the hybrids. \"HSE06, relaxed\" is no single point, but has each structure converged again in HSE06. At each charge DFT relaxed starting structures about the site. Where a first round of those gave a form of the wanted sort, with an even number of electrons, a learned potential proposed more. The lowest form of that sort was taken, which needn't be the lowest in the cell. Where hops were searched, it then settled, step by step, into any lower minimum that it reaches with its charge kept, either over less than 0.2 eV or, if that minimum is no hop away, by a way no higher than its lowest hop. The film wasn't annealed about it. Only whole, neutral N₂ was searched. The first starts lay within about 3.5 Å of the chosen O, and were followed wherever they relaxed to. No dispersion correction was added, which would lower a molecule's energy in the film. Its turning and rattling are treated as harmonic vibrations, which is crude in a wide void. A hop moves the defect by over 1.5 Å, or changes which anions are bonded to each other. It keeps its charge all the way, and in r²SCAN has a barrier back of at least 0.15 eV. Ways on which the charge leaves for a band weren't aimed at, and don't count. A hop may only cross the void that it's in, and leaving that can take several times as much, so the lowest doesn't show how mobile it is. It starts beside its cell's widest void, so the barriers to leaving that are probably higher than those between narrower places. A hop's barrier is r²SCAN's highest saddle over the start, with no zero-point energy or correction for images. Where it has several, those within 0.1 eV of that one were tested too, and some lower ones, as where its prefactor is large. Its rate adds the waiting time over any of them that lengthens the wait by a quarter or more in some method. An untested one may still be the slowest. A rate is along that one way, and counts no time in any minimum but the start. A hop's end may fall further. A single hop may be undone, so these aren't the activation energies of diffusion. Climbing-image nudged elastic bands (NEBs) ran towards the likeliest neighbouring minima. A saddle was sought at each hump, and any that converged was relaxed down both sides, until saddles, or NEBs with no hump, joined the two ends, or a few rounds had run. The lowest hops found are given, with each sort of end in turn. Rates are from harmonic transition-state theory with quantum modes and no thermal expansion, times Skodje and Truhlar's tunnelling factor for a parabolic barrier. A prefactor is one saddle's rate divided by exp(−barrier/kT), so it includes the zero-point energy, which the barrier leaves out. Every method's rate has r²SCAN's prefactor, in which any other mode within 15 cm⁻¹ of zero counts as 15. The modes are the whole cell's, at the lower cutoff. Structures and charges are r²SCAN's. A way that was still unjoined after a few rounds of NEBs was dropped, unless those put it under every joined hop, in which case more were run. In, Ga and Zn count as bonded to O, F or N within 2.65, 2.35 and 2.5 Å, and to Cl within 0.35 more. Two anions are bonded within 2.1 Å, or 2.3 with Cl. A metal's count of O leaves out an added O₂. Its bond to O is broken or made if it passes that length by 0.15 Å on both sides.", "film's_making": "The film is modelled by 7 cubic, periodic and stoichiometric cells of 156 atoms, with no surface and no hydrogen of their own. A learned potential cooled each from a melt, at 30 K/ps from 1,900 to 700 K, at no pressure. Most compositions were cooled more slowly, but those like this one then tend to crystallise. 1 more of this film's cells was dropped for beginning to crystallise. r²SCAN relaxed the cells to zero pressure, though a cube keeps a shear stress of about 1 GPa, and aged them: it put a vacancy (neutral, and +2) or a proton at each O, or a hydride beside each metal atom, relaxed, undid that and relaxed again, and kept any form that was over 0.04 eV lower with no O–O or metal–metal bond. A wider search can still find lower ones. A sputtered or ALD film isn't made so, and its structure may differ.", "known_errors": "At 14 sites of seven such defects in two compositions, r²SCAN's search was repeated with about twice the starts and paths. Two, of F and Cl in an O's place, found lower starts and hadn't ended. Of the others' 14 lowest barriers, eight stayed within 0.05 eV, and six fell, by 3 to 23%, so a lower hop is often missed. Converged again in cells four times as large, in r²SCAN at the lower cutoff, 13 barriers moved by 0.06 eV (root mean square; 4% of their mean), and one of them by about 20%. Another, which moves 26 atoms, didn't converge there. At the same structures, 94 r²SCAN barriers, none of them O₂'s, differed in VASP by 0.05 eV (root mean square; 4% of their mean), and the oxide ion's by 9%. Against the RPA at the same structures, 131 barriers of F, Cl, N₂ and the oxide ion differed by 8% in r²SCAN, 4% in HSE06, 5% in DD-PBE0 and 14% in HISS (root mean squares, over their mean of 1.3 eV). These defects' prefactors weren't tested, and nor was the harmonic approximation.", "lab_check": "We know of no measured barrier or rate that is surely this defect's, so these values are unchecked.", "cell": {"atoms": "Ga24 Zn48 O84", "side_Å": 12.54, "film's_density_g/cm³": 5.14}, "site": "cell 6, site 88, an O that was chosen beside its cell's widest void", "charges": [{"charge": "0", "start": {"it_is": "an N₂ molecule", "bonds": ["N–N at 1.095 Å"], "its_anions": [{"atom": "N", "its_metals_(and_how_many_O_each_has)": "none", "Bader_charge_e": -0.03}, {"atom": "N", "its_metals_(and_how_many_O_each_has)": "none", "Bader_charge_e": -0.04}]}, "search": "12 relaxations at neighbouring places, 5 NEBs and 4 saddles, some of which may be the same", "hops": [{"hop": "N₂ moves to another place", "its_move_Å": 3.47, "saddles_on_the_way": 1, "film's_change": {"furthest_move": "N by 3.89 Å", "move_over_0.5_Å": "2 N, 3 Zn and 6 O", "bonds_broken": "4 Zn–O", "bonds_made": "1 Ga–O and 5 Zn–O"}, "saddle": {"its_unstable_mode_moves_most": "N", "bonds": ["N–N at 1.096 Å"], "its_anions": [{"atom": "N", "its_metals_(and_how_many_O_each_has)": "none", "Bader_charge_e": -0.03}, {"atom": "N", "its_metals_(and_how_many_O_each_has)": "none", "Bader_charge_e": -0.05}], "atoms_within_3.5_Å_of_the_moving_N_xyz": "N 0.00 0.00 0.00; N 0.05 0.78 0.77; Zn 1.33 1.08 -1.88; O -2.14 1.34 -0.38; O 2.50 0.10 -0.62; Zn 2.33 -1.31 0.88; O 1.65 -0.49 2.49; O -2.00 -0.35 2.27; Zn -0.17 -0.91 2.97; Ga -2.78 1.00 1.28; O 0.25 2.66 -2.05", "imaginary_wavenumber_cm⁻¹": 89}, "end": {"it_is": "an N₂ molecule", "bonds": ["N–N at 1.095 Å"], "its_anions": [{"atom": "N", "its_metals_(and_how_many_O_each_has)": "Zn at 2.47 Å (4 O)", "Bader_charge_e": 0.01}, {"atom": "N", "its_metals_(and_how_many_O_each_has)": "Zn at 2.36 Å (4 O)", "Bader_charge_e": -0.1}]}, "end_over_the_start_eV": {"r²SCAN": 1.51, "HSE06": 1.64, "DD-PBE0": 1.66, "HISS": 1.74, "HSE06, relaxed": 1.64}, "barrier_eV": {"r²SCAN": 1.91, "HSE06": 2.02, "DD-PBE0": 2.03, "HISS": 2.11, "HSE06, relaxed": 2.02}, "barrier's_range_across_methods": {"eV": 0.19, "percent_of_their_mean": 10}, "zero-point_change_eV": 0.02, "rates": {"100 °C": {"prefactor_THz": 0.48, "log10_of_the_rate_per_second": {"r²SCAN": -14.1, "HSE06": -15.6, "DD-PBE0": -15.7, "HISS": -16.8, "HSE06, relaxed": -15.6}, "range_in_decades": 2.6}, "250 °C": {"prefactor_THz": 0.49, "log10_of_the_rate_per_second": {"r²SCAN": -6.7, "HSE06": -7.8, "DD-PBE0": -7.8, "HISS": -8.6, "HSE06, relaxed": -7.8}, "range_in_decades": 1.9}, "400 °C": {"prefactor_THz": 0.49, "log10_of_the_rate_per_second": {"r²SCAN": -2.6, "HSE06": -3.5, "DD-PBE0": -3.5, "HISS": -4.1, "HSE06, relaxed": -3.4}, "range_in_decades": 1.5}}}], "barriers_of_the_other_hops_that_were_found,_in_r²SCAN_at_the_lower_cutoff_eV": [2.65, 3.52]}], "note_on_the_runs": "A run of rough relaxations has up to four, with the time of all and the steps of the longest.", "run_times": ["rough r²SCAN relaxations of a search, in our DFT code, 3 runs (158 atoms): 488 to 860 s each on 4 vCPUs (AMD EPYC, AMD EPYC 9755).", "rough r²SCAN bands, with their saddles and descents, in our DFT code, 6 runs (158 atoms): 1,158 to 3,727 s each on 4 vCPUs (AMD EPYC, Intel Xeon).", "r²SCAN saddle search and single point, in our DFT code (158 atoms): 190 s on 8 vCPUs (AMD EPYC).", "single points in HSE06, DD-PBE0, HISS, with the search for lower states, in our DFT code, 2 runs (158 atoms): 46 to 55 s each on one H100.", "HSE06 saddle search and single point, in our DFT code (158 atoms): 28 s on one H100.", "r²SCAN relaxation and single point, in our DFT code (158 atoms): 233 s on 8 vCPUs (Intel Xeon 6975P-C).", "HSE06 relaxation and single point, in our DFT code (158 atoms): 20 s on one H100.", "the whole cell's rough r²SCAN force constants, by finite differences, in our DFT code, 2 runs (158 atoms): 160 to 187 s each on one H100."]}